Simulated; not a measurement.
{"series": "Clusters of 2 atoms on Ir(111)", "what_changes": "the metal", "about": "These values are gathered from the members' own records, and the series may have further members that aren't given here. A pair of members is compared in the methods that have both. The methods disagree on it if two put it in opposite orders, each by more than any stated margin, and it's otherwise too close to tell if one is within that margin. Signs are counted likewise. A percentage is null where the mean size is within the margin. Agreement between methods doesn't show that they're right.", "quantities": [{"quantity": "binding per atom, against lone adatoms, in eV", "methods_and_checks": ["Slab DFT in our DFT code, on the lowest flat and heaped clusters that a search with learned potentials and DFT found. Each semilocal method relaxed those, and any hybrid's or VASP's values are single points. A positive binding is a gain. One that breaks or much stretches a bond of the slab counts as reacted, and is used only where no other was found, or where most clusters react. A cluster is heaped if an atom sits on top of others, or stands over 1.2 Å above one and clearly further from the slab, so an upright one counts. Any other is called flat, and can be tilted, puckered or even three-dimensional. Either may be a saddle. This method missed our own marks against measurements. In r²SCAN+rVV10, dimers' binding on metals had a median error of 47% (0.09 eV; always guessing the measured median gives 34%), too strong in 6 of 14, with the right sign in 10 of 11 changes over 0.1 eV. Lone atoms' binding, nearly all on metals, had a median error of 26% (0.53 eV; always guessing the measured median gives 15%), too strong in 21 of 26, with the right sign in 48 of 62 changes over 0.1 eV. Whether the flat cluster of six is the lower gave the observed wetting in 50 of 59 pairs, and wrongly said 'wets' in 9 and 'does not wet' in 0, while guessing that metals alone are wetted gets 50. No nitride, silica or passivated face was among these. The search can miss a form's lowest cluster, and the slab, its mesh or a sheet's cell can be too small. A search of twice the effort from another seed, on 25 random pairs whose surface mostly stays intact, ended over 0.1 eV lower for 8 of 129 structures and as much higher for 1 (by at most 1.2 eV, or 11% of that one's binding against free atoms). It found 6 forms that the first hadn't, and missed 3. With a denser mesh (and a metal one layer thicker) or a wider sheet, the binding per atom of 12 clusters of four against free atoms moved by at most 0.09 eV (2%). Heaped less flat moved by at most 0.11 eV (10% of its mean size), but for one case whose new search missed the lowest heap, by 2.0 eV."], "members": [{"member": "Ag", "r²SCAN+rVV10": 0.05, "RPBE": 0.0, "PBEsol": 0.05}, {"member": "Al", "r²SCAN+rVV10": 0.03, "RPBE": 0.04, "PBEsol": 0.03}, {"member": "Au", "r²SCAN+rVV10": 0.08, "RPBE": 0.02, "PBEsol": 0.09}, {"member": "Bi", "r²SCAN+rVV10": -0.05, "RPBE": -0.05, "PBEsol": -0.04}, {"member": "Co", "r²SCAN+rVV10": 0.04, "RPBE": 0.1}, {"member": "Cu", "r²SCAN+rVV10": 0.08, "RPBE": 0.05, "PBEsol": 0.08}, {"member": "Fe", "r²SCAN+rVV10": 0.01, "RPBE": 0.0}, {"member": "In", "r²SCAN+rVV10": 0.03, "RPBE": -0.01, "PBEsol": 0.03}, {"member": "Ir", "r²SCAN+rVV10": 0.38, "RPBE": 0.34, "PBEsol": 0.43}, {"member": "Mg", "r²SCAN+rVV10": -0.09, "RPBE": -0.07, "PBEsol": -0.1}, {"member": "Mn", "r²SCAN+rVV10": -0.03, "RPBE": -0.01, "PBEsol": 0.01}, {"member": "Mo", "r²SCAN+rVV10": -0.07, "RPBE": -0.07, "PBEsol": -0.02}, {"member": "Nb", "note": "Its own record lists doubts.", "r²SCAN+rVV10": -0.27, "RPBE": -0.25, "PBEsol": -0.24}, {"member": "Ni", "r²SCAN+rVV10": 0.07, "RPBE": 0.06}, {"member": "Pd", "note": "Its own record lists doubts.", "r²SCAN+rVV10": 0.09, "RPBE": 0.05, "PBEsol": 0.1}, {"member": "Pt", "note": "Its own record lists doubts.", "r²SCAN+rVV10": 0.15, "RPBE": 0.1, "PBEsol": 0.18}, {"member": "Re", "r²SCAN+rVV10": 0.34, "RPBE": 0.29, "PBEsol": 0.36}, {"member": "Rh", "r²SCAN+rVV10": 0.27, "RPBE": 0.18, "PBEsol": 0.24}, {"member": "Ru", "r²SCAN+rVV10": 0.16, "RPBE": 0.28, "PBEsol": 0.4}, {"member": "Sb", "r²SCAN+rVV10": -0.04, "RPBE": -0.04, "PBEsol": -0.03}, {"member": "Sn", "note": "Its own record lists doubts.", "r²SCAN+rVV10": 0.04, "RPBE": 0.03, "PBEsol": 0.05}, {"member": "Ta", "r²SCAN+rVV10": -0.27, "RPBE": -0.26, "PBEsol": -0.27}, {"member": "Ti", "r²SCAN+rVV10": -0.23, "RPBE": -0.2, "PBEsol": -0.22}, {"member": "W", "r²SCAN+rVV10": -0.13, "RPBE": -0.16, "PBEsol": -0.13}, {"member": "Zn", "r²SCAN+rVV10": 0.02, "RPBE": -0.01, "PBEsol": 0.01}], "agreement": {"margin": 0.04, "RPBE against r²SCAN+rVV10": {"on_each_member's_sign": {"agree": 15, "disagree": 0, "too_close_to_tell": 10}, "on_each_pair's_order": {"agree": 221, "disagree": 2, "too_close_to_tell": 77}, "mean_difference": -0.01, "mean_absolute_difference_as_percent_of_the_mean_size": 27.5, "mean_absolute_difference_in_changes_between_members_as_percent_of_their_mean_size": 26.1}, "PBEsol against r²SCAN+rVV10": {"on_each_member's_sign": {"agree": 14, "disagree": 0, "too_close_to_tell": 8}, "on_each_pair's_order": {"agree": 189, "disagree": 1, "too_close_to_tell": 41}, "mean_difference": 0.0214, "mean_absolute_difference_as_percent_of_the_mean_size": 19.7, "mean_absolute_difference_in_changes_between_members_as_percent_of_their_mean_size": 20.8}}}, {"quantity": "energy per atom over the bulk metal, in eV", "methods_and_checks": ["Slab DFT in our DFT code, on the lowest flat and heaped clusters that a search with learned potentials and DFT found. Each semilocal method relaxed those, and any hybrid's or VASP's values are single points. A positive binding is a gain. One that breaks or much stretches a bond of the slab counts as reacted, and is used only where no other was found, or where most clusters react. A cluster is heaped if an atom sits on top of others, or stands over 1.2 Å above one and clearly further from the slab, so an upright one counts. Any other is called flat, and can be tilted, puckered or even three-dimensional. Either may be a saddle. This method missed our own marks against measurements. In r²SCAN+rVV10, dimers' binding on metals had a median error of 47% (0.09 eV; always guessing the measured median gives 34%), too strong in 6 of 14, with the right sign in 10 of 11 changes over 0.1 eV. Lone atoms' binding, nearly all on metals, had a median error of 26% (0.53 eV; always guessing the measured median gives 15%), too strong in 21 of 26, with the right sign in 48 of 62 changes over 0.1 eV. Whether the flat cluster of six is the lower gave the observed wetting in 50 of 59 pairs, and wrongly said 'wets' in 9 and 'does not wet' in 0, while guessing that metals alone are wetted gets 50. No nitride, silica or passivated face was among these. The search can miss a form's lowest cluster, and the slab, its mesh or a sheet's cell can be too small. A search of twice the effort from another seed, on 25 random pairs whose surface mostly stays intact, ended over 0.1 eV lower for 8 of 129 structures and as much higher for 1 (by at most 1.2 eV, or 11% of that one's binding against free atoms). It found 6 forms that the first hadn't, and missed 3. With a denser mesh (and a metal one layer thicker) or a wider sheet, the binding per atom of 12 clusters of four against free atoms moved by at most 0.09 eV (2%). Heaped less flat moved by at most 0.11 eV (10% of its mean size), but for one case whose new search missed the lowest heap, by 2.0 eV."], "members": [{"member": "Ag", "r²SCAN+rVV10": 0.17, "RPBE": -0.03, "PBEsol": 0.18}, {"member": "Al", "r²SCAN+rVV10": -1.05, "RPBE": -0.82, "PBEsol": -0.93}, {"member": "Au", "r²SCAN+rVV10": 0.29, "RPBE": 0.02, "PBEsol": 0.28}, {"member": "Co", "r²SCAN+rVV10": 0.77, "RPBE": 0.82}, {"member": "Cu", "r²SCAN+rVV10": 0.4, "RPBE": 0.24, "PBEsol": 0.41}, {"member": "Fe", "r²SCAN+rVV10": 0.37, "RPBE": 0.48}, {"member": "Ir", "r²SCAN+rVV10": 1.78, "RPBE": 1.47, "PBEsol": 1.81}, {"member": "Mg", "r²SCAN+rVV10": -1.08, "RPBE": -0.78, "PBEsol": -1.0}, {"member": "Mo", "r²SCAN+rVV10": 1.22, "RPBE": 1.13, "PBEsol": 1.3}, {"member": "Nb", "note": "Its own record lists doubts.", "r²SCAN+rVV10": -0.06, "RPBE": 0.06, "PBEsol": 0.16}, {"member": "Ni", "r²SCAN+rVV10": 0.71, "RPBE": 0.56}, {"member": "Pd", "note": "Its own record lists doubts.", "r²SCAN+rVV10": 0.34, "RPBE": 0.11, "PBEsol": 0.37}, {"member": "Pt", "note": "Its own record lists doubts.", "r²SCAN+rVV10": 0.79, "RPBE": 0.51, "PBEsol": 0.83}, {"member": "Re", "r²SCAN+rVV10": 2.07, "RPBE": 1.87, "PBEsol": 2.11}, {"member": "Rh", "r²SCAN+rVV10": 1.03, "RPBE": 0.83, "PBEsol": 1.16}, {"member": "Ru", "r²SCAN+rVV10": 1.56, "RPBE": 1.39, "PBEsol": 1.69}, {"member": "Ta", "r²SCAN+rVV10": 0.24, "RPBE": 0.29, "PBEsol": 0.39}, {"member": "Ti", "r²SCAN+rVV10": -1.32, "RPBE": -1.08, "PBEsol": -1.14}, {"member": "W", "r²SCAN+rVV10": 1.82, "RPBE": 1.68, "PBEsol": 1.86}, {"member": "Zn", "r²SCAN+rVV10": -0.41, "RPBE": -0.43, "PBEsol": -0.36}], "agreement": {"margin": 0.04, "RPBE against r²SCAN+rVV10": {"on_each_member's_sign": {"agree": 17, "disagree": 1, "too_close_to_tell": 2}, "on_each_pair's_order": {"agree": 177, "disagree": 5, "too_close_to_tell": 8}, "mean_difference": -0.066, "mean_absolute_difference_as_percent_of_the_mean_size": 20.1, "mean_absolute_difference_in_changes_between_members_as_percent_of_their_mean_size": 19.4}, "PBEsol against r²SCAN+rVV10": {"on_each_member's_sign": {"agree": 16, "disagree": 1}, "on_each_pair's_order": {"agree": 129, "disagree": 1, "too_close_to_tell": 6}, "mean_difference": 0.0782, "mean_absolute_difference_as_percent_of_the_mean_size": 8.6, "mean_absolute_difference_in_changes_between_members_as_percent_of_their_mean_size": 6.2}}}, {"quantity": "heaped less flat, for the whole cluster (positive if flat is lower), in eV", "methods_and_checks": ["Slab DFT in our DFT code, on the lowest flat and heaped clusters that a search with learned potentials and DFT found. Each semilocal method relaxed those, and any hybrid's or VASP's values are single points. A positive binding is a gain. One that breaks or much stretches a bond of the slab counts as reacted, and is used only where no other was found, or where most clusters react. A cluster is heaped if an atom sits on top of others, or stands over 1.2 Å above one and clearly further from the slab, so an upright one counts. Any other is called flat, and can be tilted, puckered or even three-dimensional. Either may be a saddle. This method missed our own marks against measurements. In r²SCAN+rVV10, dimers' binding on metals had a median error of 47% (0.09 eV; always guessing the measured median gives 34%), too strong in 6 of 14, with the right sign in 10 of 11 changes over 0.1 eV. Lone atoms' binding, nearly all on metals, had a median error of 26% (0.53 eV; always guessing the measured median gives 15%), too strong in 21 of 26, with the right sign in 48 of 62 changes over 0.1 eV. Whether the flat cluster of six is the lower gave the observed wetting in 50 of 59 pairs, and wrongly said 'wets' in 9 and 'does not wet' in 0, while guessing that metals alone are wetted gets 50. No nitride, silica or passivated face was among these. The search can miss a form's lowest cluster, and the slab, its mesh or a sheet's cell can be too small. A search of twice the effort from another seed, on 25 random pairs whose surface mostly stays intact, ended over 0.1 eV lower for 8 of 129 structures and as much higher for 1 (by at most 1.2 eV, or 11% of that one's binding against free atoms). It found 6 forms that the first hadn't, and missed 3. With a denser mesh (and a metal one layer thicker) or a wider sheet, the binding per atom of 12 clusters of four against free atoms moved by at most 0.09 eV (2%). Heaped less flat moved by at most 0.11 eV (10% of its mean size), but for one case whose new search missed the lowest heap, by 2.0 eV."], "members": [{"member": "Au", "r²SCAN+rVV10": 1.57, "RPBE": 0.9, "PBEsol": 1.48}, {"member": "Cu", "r²SCAN+rVV10": 2.32, "RPBE": 1.69, "PBEsol": 2.24}, {"member": "Ir", "r²SCAN+rVV10": 2.28, "RPBE": 1.8, "PBEsol": 2.42}, {"member": "Pt", "note": "Its own record lists doubts.", "r²SCAN+rVV10": 2.64, "RPBE": 1.96, "PBEsol": 2.54}, {"member": "Ru", "r²SCAN+rVV10": 2.6, "RPBE": 2.2, "PBEsol": 2.88}, {"member": "Zn", "r²SCAN+rVV10": 1.33, "RPBE": 0.74, "PBEsol": 1.24}], "agreement": {"margin": 0.05, "all methods": {"on_each_member's_sign": {"agree": 6, "disagree": 0}, "on_each_pair's_order": {"agree": 13, "disagree": 0, "too_close_to_tell": 2}}, "RPBE against r²SCAN+rVV10": {"on_each_member's_sign": {"agree": 6, "disagree": 0}, "on_each_pair's_order": {"agree": 13, "disagree": 0, "too_close_to_tell": 2}, "mean_difference": -0.575, "mean_absolute_difference_as_percent_of_the_mean_size": 27.1, "mean_absolute_difference_in_changes_between_members_as_percent_of_their_mean_size": 20.8}, "PBEsol against r²SCAN+rVV10": {"on_each_member's_sign": {"agree": 6, "disagree": 0}, "on_each_pair's_order": {"agree": 13, "disagree": 0, "too_close_to_tell": 2}, "mean_difference": 0.01, "mean_absolute_difference_as_percent_of_the_mean_size": 6.1, "mean_absolute_difference_in_changes_between_members_as_percent_of_their_mean_size": 26.9}}}]}